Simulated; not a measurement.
{"series": "Thermal ALD on NiSi₂(111) with Si2H6", "what_changes": "the metal's precursor", "about": "These values are gathered from the members' own records, and the series may have further members that aren't given here. A pair of members is compared in the methods that have both. The methods disagree on it if two put it in opposite orders, each by more than any stated margin, and it's otherwise too close to tell if one is within that margin. Signs are counted likewise. A percentage is null where the mean size is within the margin. Agreement between methods doesn't show that they're right.", "quantities": [{"quantity": "the lowest temperature at which the film grows, limited or not, in K", "methods_and_checks": ["Our own mean-field simulations of thermal ALD on one face of the film, every 25 °C from 50 to 650 °C, with rate constants from plane-wave DFT: rev-vdW-DF2's structures and vibrations, and each functional's single points. Doses are 10 Pa of the precursor for 2 s and 100 Pa of each co-reactant for 10 s. optB88-vdW is close kin to rev-vdW-DF2, and RPBE has no dispersion, which can give a molecule a false barrier to landing. The model has only the film's own surface and buries free carbon only where a quantity says so, so it can miss the decomposition that ends a real window. It assumes that by-products never return, so that an uphill cycle can run, that a dose of Si or B limits itself, and that just one layer of a compound film can react in a cycle, and mixes freely. It also assumes that H and a co-reactant's own species don't crowd the precursor's, though in DFT's layers they do. Many windows rest on that, so a note gives rev-vdW-DF2's value with shared crowding where it differs. Each cycle has its own list of steps, whose choice can change a carbon-bearing precursor's growth hundreds of times, and decide whether there is any. A full layer can jam, since a step's products need their whole size in it, which can give a false lack of growth. Growth can be very sensitive to those sizes: making one residue 7% smaller cut one cycle's a hundredfold, and giving fragments that differ only in H their own sizes, in place of one, moved some onsets by over 200 K, in several functionals alike. Growth counts as the film's where it's near its composition, the precursor doesn't go on depositing with its residues, and no one foreign solid stays favoured, with over one atom a nm² of its foreign elements on the face, through all the doses (in unlimited growth, the precursor's) of the last cycle, or of most of the last ones where they swing. One usually is after some dose, so a real film may be impure. Growth doesn't count as self-limited where a longer dose of the precursor, or of a co-reactant with Al or Zn, was found to raise the deposit steeply, to several layers. All four functionals put every checked deposition from a halide, a carbonyl or RuO4 too far uphill, by about half of its enthalpy's mean size, so a lack of growth, or etching, may be false even where they agree. This model missed our pass mark against published processes (70% of each outcome right, and temperatures within 50 K, better than guessing their median and 75% in order). So did an earlier version, whose cases guided its changes. It ran at its own doses, on flat faces, and is fitted to no case, but wasn't built blind to any. Growth counted, self-limited or not, at any temperature that the paper tried, unless one foreign solid stayed favoured. The figures are rev-vdW-DF2's. Its new cases are too few for a pass. Of 6 processes that grew the metal, it grew it in 3, but all of those are just old cases with one more dose. In 6 that grew an oxide or a nitride, it grew no metal, but nothing else either. For 7 precursors, its temperatures of decomposition were a mean 219 K from the published ones (42% of the absolute temperature; +162 K with its sign), or 120 K (23%; +40 K) if their carbon can become graphite, against 85 K for guessing their median. Many of the published ones are only upper bounds, and one is disputed. On the old cases, which are no test of the changes, it grew the metal in 19 of the 24 that did (RPBE in 4, and rev-vdW-DF2 in 2 if every adsorbate crowds every other), and wrongly in 3 of the 11 that didn't. It was off by 78 K (16%; +58 K) in 18 lowest reported temperatures of growth, against 47 K for guessing, and by 267 K (50%; +255 K) in 8 of decomposition, or 126 K (24%; +37 K) with graphite, against 86 K. Temperatures outside 50 to 650 °C count as those ends, and without graphite 9 of the 15 precursors didn't decompose below 650 °C. Most of the processes that grew the metal burn the ligands of Ru, Rh or Ir, and none confirms the model's growth from a chloride, or of a silicide or an aluminide. The model also missed our pass mark on published processes for Co, Cu, Ni, Pt, W and four nitrides, with no silicide or aluminide among them. They were listed beforehand, but the model was then changed after runs on closely related cycles, and a few weren't calculated. In rev-vdW-DF2 it grew the metal in 13 of 15 that did (7 if every adsorbate crowds every other, and 4 in RPBE), though two of those were only a Cu precursor's own decomposition. The count stayed at 13 until more of nitrogen's steps were added, which made it 14, but that came after these results had been seen, so the gain is no test. It grew the metal in just 2 of 12 more that had been set aside as poorer tests. It grew a conducting nitride in 2 of 10 that did, and only from 450 °C. Of 28 that gave an oxide, another nitride or nothing, it wrongly grew the conductor in 11 (4 with that crowding), and nothing in 14. With O₂ or O₃ as the only co-reactant, all 12 processes of Co, Cu, Ni and W really gave oxides, but it gave the metal in 7. It was off by a mean 122 K (23% of the absolute temperature; +89 K with its sign) in 11 lowest reported temperatures of growth, most of all on the nitrides, against 79 K for guessing their median. In 11 temperatures of decomposition, many only bounds and none on Cu or Ni, it was off by 264 K (51%; +264 K), or 135 K (26%; +84 K) with graphite, against 66 K. Those figures count as 650 °C the 2 that didn't grow below that, and the 7 that didn't decompose (1 with graphite)."], "members": [{"member": "Ni(CH2CHCH2)2", "note": "None up to 923 K in optB88-vdW and RPBE. How much of it would form wasn't calculated. The model keeps such atoms on top, for another dose to remove, so a real film may be less pure, or that solid. Any metal from the precursor by itself grows at this compound face's rates, though it would soon cover the face, so such growth may be false. The precursor's carbon has no sink in the model's main runs, so any that stays shuts the face, and limits the growth by assumption. A lack of deposition by the precursor alone, or a window's upper end, is therefore no sign that it's stable. In the other limit, if its carbon can also become graphite with no barrier, which may be too easy, the precursor alone first goes on depositing at 250 °C in rev-vdW-DF2. Only bare C atoms and chains become graphite, so any other fragments can jam the face, and delay that by over 100 K. A functional was run so long at one temperature at most, so growth may start late at others too. Such swings need the model's uniform layer, and may not be real. In rev-vdW-DF2 at 100 to 350 °C a dose converts or removes nearly all of the main solid in the one layer within reach, so with a deeper reach it might go on. Near or below the simulated amounts of Ni* and CH2CHCH2*, DFT's layers rebuild the face or react, so their saturation is unsure, and a real face may go on reacting.", "rev-vdW-DF2": 423.0}, {"member": "Ni(CH2CHCH2)Cp", "note": "None up to 923 K in RPBE. At 275 °C rev-vdW-DF2 favours solid C after Ni(CH2CHCH2)Cp, by 1.10 eV an atom. The model keeps such atoms on top, for another dose to remove, so a real film may be less pure, or that solid. Any metal from the precursor by itself grows at this compound face's rates, though it would soon cover the face, so such growth may be false. The precursor's carbon has no sink in the model's main runs, so any that stays shuts the face, and limits the growth by assumption. A lack of deposition by the precursor alone, or a window's upper end, is therefore no sign that it's stable. In the other limit, if its carbon can also become graphite with no barrier, which may be too easy, the precursor alone first goes on depositing at 550 °C in rev-vdW-DF2. Only bare C atoms and chains become graphite, so any other fragments can jam the face, and delay that by over 100 K.", "rev-vdW-DF2": 423.0, "optB88-vdW": 448.0}, {"member": "Ni(CO)4", "note": "None up to 923 K in RPBE. With shared crowding, none. How much of it would form wasn't calculated. Any metal from the precursor by itself grows at this compound face's rates, though it would soon cover the face, so such growth may be false. That run has only the shared steps, and may crowd the precursor's own O, N or Si differently, so either result may be false. The precursor's carbon has no sink in the model's main runs, so any that stays shuts the face, and limits the growth by assumption. A lack of deposition by the precursor alone, or a window's upper end, is therefore no sign that it's stable. In the other limit, if its carbon can also become graphite with no barrier, which may be too easy, the precursor alone first goes on depositing at 275 °C in rev-vdW-DF2. Only bare C atoms and chains become graphite, so any other fragments can jam the face, and delay that by over 100 K.", "rev-vdW-DF2": 473.0, "optB88-vdW": 448.0}, {"member": "Ni(EtCp)2", "note": "None up to 923 K in RPBE. Any metal from the precursor by itself grows at this compound face's rates, though it would soon cover the face, so such growth may be false. The precursor's carbon has no sink in the model's main runs, so any that stays shuts the face, and limits the growth by assumption. A lack of deposition by the precursor alone, or a window's upper end, is therefore no sign that it's stable. Only bare C atoms and chains become graphite, so any other fragments can jam the face, and delay that by over 100 K. Growth counts as self-limited at 500 to 550 °C in r²SCAN+rVV10, though it's unlimited at a lower temperature. Only thresholds tell the two apart, so it may still rise in step with the dose. Near or below the simulated amounts of Ni*, DFT's layers rebuild the face or react, so their saturation is unsure, and a real face may go on reacting.", "rev-vdW-DF2": 348.0, "optB88-vdW": 398.0}, {"member": "Ni(Me-amd)2", "note": "None up to 923 K in optB88-vdW and RPBE. The cycles already deposit from 398 K in optB88-vdW (solid Si3N4), and only the favouring of that solid keeps this from counting. How much of it would form wasn't calculated. Any metal from the precursor by itself grows at this compound face's rates, though it would soon cover the face, so such growth may be false. As the precursor lands, a ligand already lets go of much of its hold on the metal, so its binding includes that, and its first barriers aren't those of the whole molecule. Whether a search finds such a form is partly chance, and can make similar precursors' binding differ by over 2 eV. The precursor's carbon has no sink in the model's main runs, so any that stays shuts the face, and limits the growth by assumption. A lack of deposition by the precursor alone, or a window's upper end, is therefore no sign that it's stable. In the other limit, if its carbon can also become graphite with no barrier, which may be too easy, the precursor alone first goes on depositing at 325 °C in rev-vdW-DF2. Only bare C atoms and chains become graphite, so any other fragments can jam the face, and delay that by over 100 K. In rev-vdW-DF2 at 275 to 400 °C a dose converts or removes nearly all of the main solid in the one layer within reach, so with a deeper reach it might go on. Near or below the simulated amounts of Ni*, DFT's layers rebuild the face or react, so their saturation is unsure, and a real face may go on reacting.", "rev-vdW-DF2": 423.0}, {"member": "Ni(PF3)4", "note": "None up to 923 K in rev-vdW-DF2, r²SCAN+rVV10, optB88-vdW and RPBE."}, {"member": "Ni(acac)2", "note": "None up to 923 K in rev-vdW-DF2, r²SCAN+rVV10, optB88-vdW and RPBE. The precursor's carbon has no sink in the model's main runs, so any that stays shuts the face, and limits the growth by assumption. A lack of deposition by the precursor alone, or a window's upper end, is therefore no sign that it's stable. In the other limit, if its carbon can also become graphite with no barrier, which may be too easy, the precursor alone still stops up to 650 °C in rev-vdW-DF2. Other residues, or fragments that don't reach bare C, can still shut the face, so that is no sign of stability either. Near or below the simulated amounts of O*, DFT's layers rebuild the face or react, so their saturation is unsure, and a real face may go on reacting."}, {"member": "Ni(dmap)2", "note": "None up to 923 K in rev-vdW-DF2, r²SCAN+rVV10, optB88-vdW and RPBE. The cycles already deposit from 873 K in rev-vdW-DF2 (solid SiO2), 923 K in r²SCAN+rVV10 (solid SiO2) and 848 K in optB88-vdW (solid SiO2), and only the favouring of that solid keeps this from counting. How much of it would form wasn't calculated. Any metal from the precursor by itself grows at this compound face's rates, though it would soon cover the face, so such growth may be false. The precursor's carbon has no sink in the model's main runs, so any that stays shuts the face, and limits the growth by assumption. A lack of deposition by the precursor alone, or a window's upper end, is therefore no sign that it's stable. In the other limit, if its carbon can also become graphite with no barrier, which may be too easy, the precursor alone still stops up to 650 °C in rev-vdW-DF2. Other residues, or fragments that don't reach bare C, can still shut the face, so that is no sign of stability either. Near or below the simulated amounts of O*, DFT's layers rebuild the face or react, so their saturation is unsure, and a real face may go on reacting."}, {"member": "Ni(iPr-amd)2", "note": "None up to 923 K in rev-vdW-DF2, r²SCAN+rVV10, optB88-vdW and RPBE. How much of it would form wasn't calculated. Any metal from the precursor by itself grows at this compound face's rates, though it would soon cover the face, so such growth may be false. As the precursor lands, a ligand already lets go of much of its hold on the metal, so its binding includes that, and its first barriers aren't those of the whole molecule. Whether a search finds such a form is partly chance, and can make similar precursors' binding differ by over 2 eV. The precursor's carbon has no sink in the model's main runs, so any that stays shuts the face, and limits the growth by assumption. A lack of deposition by the precursor alone, or a window's upper end, is therefore no sign that it's stable. Only bare C atoms and chains become graphite, so any other fragments can jam the face, and delay that by over 100 K."}, {"member": "Ni(iPr-dad)2", "note": "None up to 923 K in r²SCAN+rVV10, optB88-vdW and RPBE. With shared crowding, none. How much of it would form wasn't calculated. Any metal from the precursor by itself grows at this compound face's rates, though it would soon cover the face, so such growth may be false. The precursor's carbon has no sink in the model's main runs, so any that stays shuts the face, and limits the growth by assumption. A lack of deposition by the precursor alone, or a window's upper end, is therefore no sign that it's stable. In the other limit, if its carbon can also become graphite with no barrier, which may be too easy, the precursor alone first goes on depositing at 400 °C in rev-vdW-DF2. Only bare C atoms and chains become graphite, so any other fragments can jam the face, and delay that by over 100 K.", "rev-vdW-DF2": 898.0}, {"member": "Ni(tmeda)Cl2", "note": "None up to 923 K in RPBE. Any metal from the precursor by itself grows at this compound face's rates, though it would soon cover the face, so such growth may be false. The precursor's carbon has no sink in the model's main runs, so any that stays shuts the face, and limits the growth by assumption. A lack of deposition by the precursor alone, or a window's upper end, is therefore no sign that it's stable. In the other limit, if its carbon can also become graphite with no barrier, which may be too easy, the precursor alone first goes on depositing at 575 °C in rev-vdW-DF2. Only bare C atoms and chains become graphite, so any other fragments can jam the face, and delay that by over 100 K. Each functional takes free Ni(tmeda)Cl2 at its own lowest spin, with 0 unpaired electrons in rev-vdW-DF2, but 2 in r²SCAN+rVV10 and 2 in RPBE. On the face they all began from rev-vdW-DF2's spin, so one that favours another may bind it too weakly, by up to several tenths of an eV. Near or below the simulated amounts of Ni* and Cl*, DFT's layers rebuild the face or react, so their saturation is unsure, and a real face may go on reacting.", "rev-vdW-DF2": 473.0, "optB88-vdW": 473.0}, {"member": "NiCl2", "note": "None up to 923 K in RPBE. With shared crowding, none. For this halide the functionals may err downhill. rev-vdW-DF2's enthalpy of NiCl2(g) → Ni(s) + Cl2(g) at 25 °C is 0.29 eV, 63% under CCSD(T)'s 0.78 (which uses the metal's measured sublimation), and optB88-vdW's is near it. So their growth, above all by the precursor alone, may be false or begin too cold. Any metal from the precursor by itself grows at this compound face's rates, though it would soon cover the face, so such growth may be false. In rev-vdW-DF2 NiCl2's dose is over 10,000 times its vapour pressure at 50 to 275 °C, so it would probably just condense there. The model doesn't let it, so any growth there may be false. Near or below the simulated amounts of Ni* and Cl*, DFT's layers rebuild the face or react, so their saturation is unsure, and a real face may go on reacting.", "rev-vdW-DF2": 448.0, "optB88-vdW": 448.0}, {"member": "NiCp(NO)", "note": "None up to 923 K in rev-vdW-DF2, r²SCAN+rVV10, optB88-vdW and RPBE. The cycles already deposit from 898 K in r²SCAN+rVV10 (solid SiC), and only the favouring of that solid keeps this from counting. How much of it would form wasn't calculated. Any metal from the precursor by itself grows at this compound face's rates, though it would soon cover the face, so such growth may be false. The precursor's carbon has no sink in the model's main runs, so any that stays shuts the face, and limits the growth by assumption. A lack of deposition by the precursor alone, or a window's upper end, is therefore no sign that it's stable. In the other limit, if its carbon can also become graphite with no barrier, which may be too easy, the precursor alone still stops up to 650 °C in rev-vdW-DF2. Other residues, or fragments that don't reach bare C, can still shut the face, so that is no sign of stability either. At 300 °C in r²SCAN+rVV10 the cycles don't settle, but swing, and their mean is given. Such swings need the model's uniform layer, and may not be real. Near or below the simulated amounts of N* and O*, DFT's layers rebuild the face or react, so their saturation is unsure, and a real face may go on reacting."}, {"member": "NiCp2", "note": "None up to 923 K in RPBE. With shared crowding, none. At 275 °C rev-vdW-DF2 favours solid SiC after NiCp2, by 0.45 eV an atom. The model keeps such atoms on top, for another dose to remove, so a real film may be less pure, or that solid. Any metal from the precursor by itself grows at this compound face's rates, though it would soon cover the face, so such growth may be false. The precursor's carbon has no sink in the model's main runs, so any that stays shuts the face, and limits the growth by assumption. A lack of deposition by the precursor alone, or a window's upper end, is therefore no sign that it's stable. In the other limit, if its carbon can also become graphite with no barrier, which may be too easy, the precursor alone first goes on depositing at 625 °C in rev-vdW-DF2. Only bare C atoms and chains become graphite, so any other fragments can jam the face, and delay that by over 100 K. ", "rev-vdW-DF2": 423.0, "optB88-vdW": 448.0}]}, {"quantity": "the lowest temperature at which the precursor by itself goes on depositing its metal, or a carbide, nitride, oxide or phosphide of it, in K", "methods_and_checks": ["Our own mean-field simulations of thermal ALD on one face of the film, every 25 °C from 50 to 650 °C, with rate constants from plane-wave DFT: rev-vdW-DF2's structures and vibrations, and each functional's single points. Doses are 10 Pa of the precursor for 2 s and 100 Pa of each co-reactant for 10 s. optB88-vdW is close kin to rev-vdW-DF2, and RPBE has no dispersion, which can give a molecule a false barrier to landing. The model has only the film's own surface and buries free carbon only where a quantity says so, so it can miss the decomposition that ends a real window. It assumes that by-products never return, so that an uphill cycle can run, that a dose of Si or B limits itself, and that just one layer of a compound film can react in a cycle, and mixes freely. It also assumes that H and a co-reactant's own species don't crowd the precursor's, though in DFT's layers they do. Many windows rest on that, so a note gives rev-vdW-DF2's value with shared crowding where it differs. Each cycle has its own list of steps, whose choice can change a carbon-bearing precursor's growth hundreds of times, and decide whether there is any. A full layer can jam, since a step's products need their whole size in it, which can give a false lack of growth. Growth can be very sensitive to those sizes: making one residue 7% smaller cut one cycle's a hundredfold, and giving fragments that differ only in H their own sizes, in place of one, moved some onsets by over 200 K, in several functionals alike. Growth counts as the film's where it's near its composition, the precursor doesn't go on depositing with its residues, and no one foreign solid stays favoured, with over one atom a nm² of its foreign elements on the face, through all the doses (in unlimited growth, the precursor's) of the last cycle, or of most of the last ones where they swing. One usually is after some dose, so a real film may be impure. Growth doesn't count as self-limited where a longer dose of the precursor, or of a co-reactant with Al or Zn, was found to raise the deposit steeply, to several layers. All four functionals put every checked deposition from a halide, a carbonyl or RuO4 too far uphill, by about half of its enthalpy's mean size, so a lack of growth, or etching, may be false even where they agree. This model missed our pass mark against published processes (70% of each outcome right, and temperatures within 50 K, better than guessing their median and 75% in order). So did an earlier version, whose cases guided its changes. It ran at its own doses, on flat faces, and is fitted to no case, but wasn't built blind to any. Growth counted, self-limited or not, at any temperature that the paper tried, unless one foreign solid stayed favoured. The figures are rev-vdW-DF2's. Its new cases are too few for a pass. Of 6 processes that grew the metal, it grew it in 3, but all of those are just old cases with one more dose. In 6 that grew an oxide or a nitride, it grew no metal, but nothing else either. For 7 precursors, its temperatures of decomposition were a mean 219 K from the published ones (42% of the absolute temperature; +162 K with its sign), or 120 K (23%; +40 K) if their carbon can become graphite, against 85 K for guessing their median. Many of the published ones are only upper bounds, and one is disputed. On the old cases, which are no test of the changes, it grew the metal in 19 of the 24 that did (RPBE in 4, and rev-vdW-DF2 in 2 if every adsorbate crowds every other), and wrongly in 3 of the 11 that didn't. It was off by 78 K (16%; +58 K) in 18 lowest reported temperatures of growth, against 47 K for guessing, and by 267 K (50%; +255 K) in 8 of decomposition, or 126 K (24%; +37 K) with graphite, against 86 K. Temperatures outside 50 to 650 °C count as those ends, and without graphite 9 of the 15 precursors didn't decompose below 650 °C. Most of the processes that grew the metal burn the ligands of Ru, Rh or Ir, and none confirms the model's growth from a chloride, or of a silicide or an aluminide. The model also missed our pass mark on published processes for Co, Cu, Ni, Pt, W and four nitrides, with no silicide or aluminide among them. They were listed beforehand, but the model was then changed after runs on closely related cycles, and a few weren't calculated. In rev-vdW-DF2 it grew the metal in 13 of 15 that did (7 if every adsorbate crowds every other, and 4 in RPBE), though two of those were only a Cu precursor's own decomposition. The count stayed at 13 until more of nitrogen's steps were added, which made it 14, but that came after these results had been seen, so the gain is no test. It grew the metal in just 2 of 12 more that had been set aside as poorer tests. It grew a conducting nitride in 2 of 10 that did, and only from 450 °C. Of 28 that gave an oxide, another nitride or nothing, it wrongly grew the conductor in 11 (4 with that crowding), and nothing in 14. With O₂ or O₃ as the only co-reactant, all 12 processes of Co, Cu, Ni and W really gave oxides, but it gave the metal in 7. It was off by a mean 122 K (23% of the absolute temperature; +89 K with its sign) in 11 lowest reported temperatures of growth, most of all on the nitrides, against 79 K for guessing their median. In 11 temperatures of decomposition, many only bounds and none on Cu or Ni, it was off by 264 K (51%; +264 K), or 135 K (26%; +84 K) with graphite, against 66 K. Those figures count as 650 °C the 2 that didn't grow below that, and the 7 that didn't decompose (1 with graphite)."], "members": [{"member": "Ni(CH2CHCH2)2", "note": "Any metal from the precursor by itself grows at this compound face's rates, though it would soon cover the face, so such growth may be false. The precursor's carbon has no sink in the model's main runs, so any that stays shuts the face, and limits the growth by assumption. A lack of deposition by the precursor alone, or a window's upper end, is therefore no sign that it's stable. In the other limit, if its carbon can also become graphite with no barrier, which may be too easy, the precursor alone first goes on depositing at 250 °C in rev-vdW-DF2. Only bare C atoms and chains become graphite, so any other fragments can jam the face, and delay that by over 100 K. Near or below the simulated amounts of Ni* and CH2CHCH2*, DFT's layers rebuild the face or react, so their saturation is unsure, and a real face may go on reacting.", "rev-vdW-DF2": 523.0, "r²SCAN+rVV10": 523.0, "optB88-vdW": 523.0, "RPBE": 498.0}, {"member": "Ni(CH2CHCH2)Cp", "note": "No temperature can be given in RPBE. With shared crowding, 823 K. Any metal from the precursor by itself grows at this compound face's rates, though it would soon cover the face, so such growth may be false. The precursor's carbon has no sink in the model's main runs, so any that stays shuts the face, and limits the growth by assumption. A lack of deposition by the precursor alone, or a window's upper end, is therefore no sign that it's stable. In the other limit, if its carbon can also become graphite with no barrier, which may be too easy, the precursor alone first goes on depositing at 550 °C in rev-vdW-DF2. Only bare C atoms and chains become graphite, so any other fragments can jam the face, and delay that by over 100 K.", "rev-vdW-DF2": 873.0, "r²SCAN+rVV10": 898.0, "optB88-vdW": 873.0}, {"member": "Ni(CO)4", "note": "No temperature can be given in RPBE. With shared crowding, none. Any metal from the precursor by itself grows at this compound face's rates, though it would soon cover the face, so such growth may be false. That run has only the shared steps, and may crowd the precursor's own O, N or Si differently, so either result may be false. The precursor's carbon has no sink in the model's main runs, so any that stays shuts the face, and limits the growth by assumption. A lack of deposition by the precursor alone, or a window's upper end, is therefore no sign that it's stable. In the other limit, if its carbon can also become graphite with no barrier, which may be too easy, the precursor alone first goes on depositing at 275 °C in rev-vdW-DF2. Only bare C atoms and chains become graphite, so any other fragments can jam the face, and delay that by over 100 K.", "optB88-vdW": 498.0}, {"member": "Ni(EtCp)2", "note": "No temperature can be given in RPBE. With shared crowding, none. Any metal from the precursor by itself grows at this compound face's rates, though it would soon cover the face, so such growth may be false. The precursor's carbon has no sink in the model's main runs, so any that stays shuts the face, and limits the growth by assumption. A lack of deposition by the precursor alone, or a window's upper end, is therefore no sign that it's stable. Only bare C atoms and chains become graphite, so any other fragments can jam the face, and delay that by over 100 K. Near or below the simulated amounts of Ni*, DFT's layers rebuild the face or react, so their saturation is unsure, and a real face may go on reacting.", "rev-vdW-DF2": 423.0, "optB88-vdW": 398.0}, {"member": "Ni(Me-amd)2", "note": "With shared crowding, 748 K. Any metal from the precursor by itself grows at this compound face's rates, though it would soon cover the face, so such growth may be false. As the precursor lands, a ligand already lets go of much of its hold on the metal, so its binding includes that, and its first barriers aren't those of the whole molecule. Whether a search finds such a form is partly chance, and can make similar precursors' binding differ by over 2 eV. The precursor's carbon has no sink in the model's main runs, so any that stays shuts the face, and limits the growth by assumption. A lack of deposition by the precursor alone, or a window's upper end, is therefore no sign that it's stable. In the other limit, if its carbon can also become graphite with no barrier, which may be too easy, the precursor alone first goes on depositing at 325 °C in rev-vdW-DF2. Only bare C atoms and chains become graphite, so any other fragments can jam the face, and delay that by over 100 K. Near or below the simulated amounts of Ni*, DFT's layers rebuild the face or react, so their saturation is unsure, and a real face may go on reacting.", "RPBE": 673.0}, {"member": "Ni(PF3)4", "note": "None up to 923 K in rev-vdW-DF2, r²SCAN+rVV10, optB88-vdW and RPBE."}, {"member": "Ni(acac)2", "note": "No temperature can be given in rev-vdW-DF2, r²SCAN+rVV10, optB88-vdW and RPBE. The precursor's carbon has no sink in the model's main runs, so any that stays shuts the face, and limits the growth by assumption. A lack of deposition by the precursor alone, or a window's upper end, is therefore no sign that it's stable. In the other limit, if its carbon can also become graphite with no barrier, which may be too easy, the precursor alone still stops up to 650 °C in rev-vdW-DF2. Other residues, or fragments that don't reach bare C, can still shut the face, so that is no sign of stability either. Near or below the simulated amounts of O*, DFT's layers rebuild the face or react, so their saturation is unsure, and a real face may go on reacting."}, {"member": "Ni(dmap)2", "note": "No temperature can be given in RPBE. With shared crowding, none. Any metal from the precursor by itself grows at this compound face's rates, though it would soon cover the face, so such growth may be false. The precursor's carbon has no sink in the model's main runs, so any that stays shuts the face, and limits the growth by assumption. A lack of deposition by the precursor alone, or a window's upper end, is therefore no sign that it's stable. In the other limit, if its carbon can also become graphite with no barrier, which may be too easy, the precursor alone still stops up to 650 °C in rev-vdW-DF2. Other residues, or fragments that don't reach bare C, can still shut the face, so that is no sign of stability either. Near or below the simulated amounts of O*, DFT's layers rebuild the face or react, so their saturation is unsure, and a real face may go on reacting.", "rev-vdW-DF2": 823.0, "r²SCAN+rVV10": 898.0, "optB88-vdW": 848.0}, {"member": "Ni(iPr-amd)2", "note": "No temperature can be given in RPBE. With shared crowding, 773 K. Any metal from the precursor by itself grows at this compound face's rates, though it would soon cover the face, so such growth may be false. As the precursor lands, a ligand already lets go of much of its hold on the metal, so its binding includes that, and its first barriers aren't those of the whole molecule. Whether a search finds such a form is partly chance, and can make similar precursors' binding differ by over 2 eV. The precursor's carbon has no sink in the model's main runs, so any that stays shuts the face, and limits the growth by assumption. A lack of deposition by the precursor alone, or a window's upper end, is therefore no sign that it's stable. Only bare C atoms and chains become graphite, so any other fragments can jam the face, and delay that by over 100 K.", "r²SCAN+rVV10": 673.0}, {"member": "Ni(iPr-dad)2", "note": "No temperature can be given in RPBE. With shared crowding, 723 K. Any metal from the precursor by itself grows at this compound face's rates, though it would soon cover the face, so such growth may be false. The precursor's carbon has no sink in the model's main runs, so any that stays shuts the face, and limits the growth by assumption. A lack of deposition by the precursor alone, or a window's upper end, is therefore no sign that it's stable. In the other limit, if its carbon can also become graphite with no barrier, which may be too easy, the precursor alone first goes on depositing at 400 °C in rev-vdW-DF2. Only bare C atoms and chains become graphite, so any other fragments can jam the face, and delay that by over 100 K.", "rev-vdW-DF2": 673.0, "r²SCAN+rVV10": 698.0, "optB88-vdW": 673.0}, {"member": "Ni(tmeda)Cl2", "note": "With shared crowding, 898 K. Any metal from the precursor by itself grows at this compound face's rates, though it would soon cover the face, so such growth may be false. The precursor's carbon has no sink in the model's main runs, so any that stays shuts the face, and limits the growth by assumption. A lack of deposition by the precursor alone, or a window's upper end, is therefore no sign that it's stable. In the other limit, if its carbon can also become graphite with no barrier, which may be too easy, the precursor alone first goes on depositing at 575 °C in rev-vdW-DF2. Only bare C atoms and chains become graphite, so any other fragments can jam the face, and delay that by over 100 K. Each functional takes free Ni(tmeda)Cl2 at its own lowest spin, with 0 unpaired electrons in rev-vdW-DF2, but 2 in r²SCAN+rVV10 and 2 in RPBE. On the face they all began from rev-vdW-DF2's spin, so one that favours another may bind it too weakly, by up to several tenths of an eV. Near or below the simulated amounts of Ni* and Cl*, DFT's layers rebuild the face or react, so their saturation is unsure, and a real face may go on reacting.", "rev-vdW-DF2": 848.0, "r²SCAN+rVV10": 848.0, "optB88-vdW": 848.0, "RPBE": 723.0}, {"member": "NiCl2", "note": "For this halide the functionals may err downhill. rev-vdW-DF2's enthalpy of NiCl2(g) → Ni(s) + Cl2(g) at 25 °C is 0.29 eV, 63% under CCSD(T)'s 0.78 (which uses the metal's measured sublimation), and optB88-vdW's is near it. So their growth, above all by the precursor alone, may be false or begin too cold. Any metal from the precursor by itself grows at this compound face's rates, though it would soon cover the face, so such growth may be false. In rev-vdW-DF2 NiCl2's dose is over 10,000 times its vapour pressure at 50 to 275 °C, so it would probably just condense there. The model doesn't let it, so any growth there may be false. Near or below the simulated amounts of Ni* and Cl*, DFT's layers rebuild the face or react, so their saturation is unsure, and a real face may go on reacting.", "r²SCAN+rVV10": 923.0, "RPBE": 898.0}, {"member": "NiCp(NO)", "note": "No temperature can be given in r²SCAN+rVV10, optB88-vdW and RPBE. Any metal from the precursor by itself grows at this compound face's rates, though it would soon cover the face, so such growth may be false. The precursor's carbon has no sink in the model's main runs, so any that stays shuts the face, and limits the growth by assumption. A lack of deposition by the precursor alone, or a window's upper end, is therefore no sign that it's stable. In the other limit, if its carbon can also become graphite with no barrier, which may be too easy, the precursor alone still stops up to 650 °C in rev-vdW-DF2. Other residues, or fragments that don't reach bare C, can still shut the face, so that is no sign of stability either. Near or below the simulated amounts of N* and O*, DFT's layers rebuild the face or react, so their saturation is unsure, and a real face may go on reacting.", "rev-vdW-DF2": 923.0}, {"member": "NiCp2", "note": "No temperature can be given in r²SCAN+rVV10 and RPBE. Any metal from the precursor by itself grows at this compound face's rates, though it would soon cover the face, so such growth may be false. The precursor's carbon has no sink in the model's main runs, so any that stays shuts the face, and limits the growth by assumption. A lack of deposition by the precursor alone, or a window's upper end, is therefore no sign that it's stable. In the other limit, if its carbon can also become graphite with no barrier, which may be too easy, the precursor alone first goes on depositing at 625 °C in rev-vdW-DF2. Only bare C atoms and chains become graphite, so any other fragments can jam the face, and delay that by over 100 K.", "rev-vdW-DF2": 923.0, "optB88-vdW": 898.0}]}, {"quantity": "the lowest temperature at which one dose of the precursor by itself leaves a C atom a nm² in broken ligands, in K", "methods_and_checks": ["Our own mean-field simulations of thermal ALD on one face of the film, every 25 °C from 50 to 650 °C, with rate constants from plane-wave DFT: rev-vdW-DF2's structures and vibrations, and each functional's single points. Doses are 10 Pa of the precursor for 2 s and 100 Pa of each co-reactant for 10 s. optB88-vdW is close kin to rev-vdW-DF2, and RPBE has no dispersion, which can give a molecule a false barrier to landing. The model has only the film's own surface and buries free carbon only where a quantity says so, so it can miss the decomposition that ends a real window. It assumes that by-products never return, so that an uphill cycle can run, that a dose of Si or B limits itself, and that just one layer of a compound film can react in a cycle, and mixes freely. It also assumes that H and a co-reactant's own species don't crowd the precursor's, though in DFT's layers they do. Many windows rest on that, so a note gives rev-vdW-DF2's value with shared crowding where it differs. Each cycle has its own list of steps, whose choice can change a carbon-bearing precursor's growth hundreds of times, and decide whether there is any. A full layer can jam, since a step's products need their whole size in it, which can give a false lack of growth. Growth can be very sensitive to those sizes: making one residue 7% smaller cut one cycle's a hundredfold, and giving fragments that differ only in H their own sizes, in place of one, moved some onsets by over 200 K, in several functionals alike. Growth counts as the film's where it's near its composition, the precursor doesn't go on depositing with its residues, and no one foreign solid stays favoured, with over one atom a nm² of its foreign elements on the face, through all the doses (in unlimited growth, the precursor's) of the last cycle, or of most of the last ones where they swing. One usually is after some dose, so a real film may be impure. Growth doesn't count as self-limited where a longer dose of the precursor, or of a co-reactant with Al or Zn, was found to raise the deposit steeply, to several layers. All four functionals put every checked deposition from a halide, a carbonyl or RuO4 too far uphill, by about half of its enthalpy's mean size, so a lack of growth, or etching, may be false even where they agree. This model missed our pass mark against published processes (70% of each outcome right, and temperatures within 50 K, better than guessing their median and 75% in order). So did an earlier version, whose cases guided its changes. It ran at its own doses, on flat faces, and is fitted to no case, but wasn't built blind to any. Growth counted, self-limited or not, at any temperature that the paper tried, unless one foreign solid stayed favoured. The figures are rev-vdW-DF2's. Its new cases are too few for a pass. Of 6 processes that grew the metal, it grew it in 3, but all of those are just old cases with one more dose. In 6 that grew an oxide or a nitride, it grew no metal, but nothing else either. For 7 precursors, its temperatures of decomposition were a mean 219 K from the published ones (42% of the absolute temperature; +162 K with its sign), or 120 K (23%; +40 K) if their carbon can become graphite, against 85 K for guessing their median. Many of the published ones are only upper bounds, and one is disputed. On the old cases, which are no test of the changes, it grew the metal in 19 of the 24 that did (RPBE in 4, and rev-vdW-DF2 in 2 if every adsorbate crowds every other), and wrongly in 3 of the 11 that didn't. It was off by 78 K (16%; +58 K) in 18 lowest reported temperatures of growth, against 47 K for guessing, and by 267 K (50%; +255 K) in 8 of decomposition, or 126 K (24%; +37 K) with graphite, against 86 K. Temperatures outside 50 to 650 °C count as those ends, and without graphite 9 of the 15 precursors didn't decompose below 650 °C. Most of the processes that grew the metal burn the ligands of Ru, Rh or Ir, and none confirms the model's growth from a chloride, or of a silicide or an aluminide. The model also missed our pass mark on published processes for Co, Cu, Ni, Pt, W and four nitrides, with no silicide or aluminide among them. They were listed beforehand, but the model was then changed after runs on closely related cycles, and a few weren't calculated. In rev-vdW-DF2 it grew the metal in 13 of 15 that did (7 if every adsorbate crowds every other, and 4 in RPBE), though two of those were only a Cu precursor's own decomposition. The count stayed at 13 until more of nitrogen's steps were added, which made it 14, but that came after these results had been seen, so the gain is no test. It grew the metal in just 2 of 12 more that had been set aside as poorer tests. It grew a conducting nitride in 2 of 10 that did, and only from 450 °C. Of 28 that gave an oxide, another nitride or nothing, it wrongly grew the conductor in 11 (4 with that crowding), and nothing in 14. With O₂ or O₃ as the only co-reactant, all 12 processes of Co, Cu, Ni and W really gave oxides, but it gave the metal in 7. It was off by a mean 122 K (23% of the absolute temperature; +89 K with its sign) in 11 lowest reported temperatures of growth, most of all on the nitrides, against 79 K for guessing their median. In 11 temperatures of decomposition, many only bounds and none on Cu or Ni, it was off by 264 K (51%; +264 K), or 135 K (26%; +84 K) with graphite, against 66 K. Those figures count as 650 °C the 2 that didn't grow below that, and the 7 that didn't decompose (1 with graphite)."], "members": [{"member": "Ni(CH2CHCH2)2", "note": "Perhaps lower in rev-vdW-DF2, r²SCAN+rVV10, optB88-vdW and RPBE. Any metal from the precursor by itself grows at this compound face's rates, though it would soon cover the face, so such growth may be false. The precursor's carbon has no sink in the model's main runs, so any that stays shuts the face, and limits the growth by assumption. A lack of deposition by the precursor alone, or a window's upper end, is therefore no sign that it's stable. In the other limit, if its carbon can also become graphite with no barrier, which may be too easy, the precursor alone first goes on depositing at 250 °C in rev-vdW-DF2. Only bare C atoms and chains become graphite, so any other fragments can jam the face, and delay that by over 100 K. Near or below the simulated amounts of Ni* and CH2CHCH2*, DFT's layers rebuild the face or react, so their saturation is unsure, and a real face may go on reacting.", "rev-vdW-DF2": 323.0, "r²SCAN+rVV10": 323.0, "optB88-vdW": 323.0, "RPBE": 323.0}, {"member": "Ni(CH2CHCH2)Cp", "note": "Perhaps lower in rev-vdW-DF2, r²SCAN+rVV10, optB88-vdW and RPBE. Any metal from the precursor by itself grows at this compound face's rates, though it would soon cover the face, so such growth may be false. The precursor's carbon has no sink in the model's main runs, so any that stays shuts the face, and limits the growth by assumption. A lack of deposition by the precursor alone, or a window's upper end, is therefore no sign that it's stable. In the other limit, if its carbon can also become graphite with no barrier, which may be too easy, the precursor alone first goes on depositing at 550 °C in rev-vdW-DF2. Only bare C atoms and chains become graphite, so any other fragments can jam the face, and delay that by over 100 K.", "rev-vdW-DF2": 323.0, "r²SCAN+rVV10": 323.0, "optB88-vdW": 323.0, "RPBE": 323.0}, {"member": "Ni(CO)4", "note": "None up to 923 K in rev-vdW-DF2, r²SCAN+rVV10, optB88-vdW and RPBE. Any metal from the precursor by itself grows at this compound face's rates, though it would soon cover the face, so such growth may be false. That run has only the shared steps, and may crowd the precursor's own O, N or Si differently, so either result may be false. The precursor's carbon has no sink in the model's main runs, so any that stays shuts the face, and limits the growth by assumption. A lack of deposition by the precursor alone, or a window's upper end, is therefore no sign that it's stable. In the other limit, if its carbon can also become graphite with no barrier, which may be too easy, the precursor alone first goes on depositing at 275 °C in rev-vdW-DF2. Only bare C atoms and chains become graphite, so any other fragments can jam the face, and delay that by over 100 K."}, {"member": "Ni(EtCp)2", "note": "None up to 923 K in RPBE. Perhaps lower in rev-vdW-DF2, r²SCAN+rVV10 and optB88-vdW. Any metal from the precursor by itself grows at this compound face's rates, though it would soon cover the face, so such growth may be false. The precursor's carbon has no sink in the model's main runs, so any that stays shuts the face, and limits the growth by assumption. A lack of deposition by the precursor alone, or a window's upper end, is therefore no sign that it's stable. Only bare C atoms and chains become graphite, so any other fragments can jam the face, and delay that by over 100 K. Near or below the simulated amounts of Ni*, DFT's layers rebuild the face or react, so their saturation is unsure, and a real face may go on reacting.", "rev-vdW-DF2": 323.0, "r²SCAN+rVV10": 323.0, "optB88-vdW": 323.0}, {"member": "Ni(Me-amd)2", "note": "Perhaps lower in rev-vdW-DF2, r²SCAN+rVV10, optB88-vdW and RPBE. With shared crowding, 398 K. Any metal from the precursor by itself grows at this compound face's rates, though it would soon cover the face, so such growth may be false. As the precursor lands, a ligand already lets go of much of its hold on the metal, so its binding includes that, and its first barriers aren't those of the whole molecule. Whether a search finds such a form is partly chance, and can make similar precursors' binding differ by over 2 eV. The precursor's carbon has no sink in the model's main runs, so any that stays shuts the face, and limits the growth by assumption. A lack of deposition by the precursor alone, or a window's upper end, is therefore no sign that it's stable. In the other limit, if its carbon can also become graphite with no barrier, which may be too easy, the precursor alone first goes on depositing at 325 °C in rev-vdW-DF2. Only bare C atoms and chains become graphite, so any other fragments can jam the face, and delay that by over 100 K. Near or below the simulated amounts of Ni*, DFT's layers rebuild the face or react, so their saturation is unsure, and a real face may go on reacting.", "rev-vdW-DF2": 323.0, "r²SCAN+rVV10": 323.0, "optB88-vdW": 323.0, "RPBE": 323.0}, {"member": "Ni(acac)2", "note": "None up to 923 K in RPBE. Perhaps lower in rev-vdW-DF2, r²SCAN+rVV10 and optB88-vdW. The precursor's carbon has no sink in the model's main runs, so any that stays shuts the face, and limits the growth by assumption. A lack of deposition by the precursor alone, or a window's upper end, is therefore no sign that it's stable. In the other limit, if its carbon can also become graphite with no barrier, which may be too easy, the precursor alone still stops up to 650 °C in rev-vdW-DF2. Other residues, or fragments that don't reach bare C, can still shut the face, so that is no sign of stability either. Near or below the simulated amounts of O*, DFT's layers rebuild the face or react, so their saturation is unsure, and a real face may go on reacting.", "rev-vdW-DF2": 323.0, "r²SCAN+rVV10": 323.0, "optB88-vdW": 323.0}, {"member": "Ni(dmap)2", "note": "None up to 923 K in RPBE. Perhaps lower in rev-vdW-DF2, r²SCAN+rVV10 and optB88-vdW. Any metal from the precursor by itself grows at this compound face's rates, though it would soon cover the face, so such growth may be false. The precursor's carbon has no sink in the model's main runs, so any that stays shuts the face, and limits the growth by assumption. A lack of deposition by the precursor alone, or a window's upper end, is therefore no sign that it's stable. In the other limit, if its carbon can also become graphite with no barrier, which may be too easy, the precursor alone still stops up to 650 °C in rev-vdW-DF2. Other residues, or fragments that don't reach bare C, can still shut the face, so that is no sign of stability either. Near or below the simulated amounts of O*, DFT's layers rebuild the face or react, so their saturation is unsure, and a real face may go on reacting.", "rev-vdW-DF2": 323.0, "r²SCAN+rVV10": 323.0, "optB88-vdW": 323.0}, {"member": "Ni(iPr-amd)2", "note": "None up to 923 K in RPBE. Any metal from the precursor by itself grows at this compound face's rates, though it would soon cover the face, so such growth may be false. As the precursor lands, a ligand already lets go of much of its hold on the metal, so its binding includes that, and its first barriers aren't those of the whole molecule. Whether a search finds such a form is partly chance, and can make similar precursors' binding differ by over 2 eV. The precursor's carbon has no sink in the model's main runs, so any that stays shuts the face, and limits the growth by assumption. A lack of deposition by the precursor alone, or a window's upper end, is therefore no sign that it's stable. Only bare C atoms and chains become graphite, so any other fragments can jam the face, and delay that by over 100 K."}, {"member": "Ni(iPr-dad)2", "note": "None up to 923 K in RPBE. Any metal from the precursor by itself grows at this compound face's rates, though it would soon cover the face, so such growth may be false. The precursor's carbon has no sink in the model's main runs, so any that stays shuts the face, and limits the growth by assumption. A lack of deposition by the precursor alone, or a window's upper end, is therefore no sign that it's stable. In the other limit, if its carbon can also become graphite with no barrier, which may be too easy, the precursor alone first goes on depositing at 400 °C in rev-vdW-DF2. Only bare C atoms and chains become graphite, so any other fragments can jam the face, and delay that by over 100 K.", "rev-vdW-DF2": 373.0, "r²SCAN+rVV10": 373.0, "optB88-vdW": 398.0}, {"member": "Ni(tmeda)Cl2", "note": "None up to 923 K in rev-vdW-DF2, r²SCAN+rVV10 and optB88-vdW. Any metal from the precursor by itself grows at this compound face's rates, though it would soon cover the face, so such growth may be false. The precursor's carbon has no sink in the model's main runs, so any that stays shuts the face, and limits the growth by assumption. A lack of deposition by the precursor alone, or a window's upper end, is therefore no sign that it's stable. In the other limit, if its carbon can also become graphite with no barrier, which may be too easy, the precursor alone first goes on depositing at 575 °C in rev-vdW-DF2. Only bare C atoms and chains become graphite, so any other fragments can jam the face, and delay that by over 100 K. Each functional takes free Ni(tmeda)Cl2 at its own lowest spin, with 0 unpaired electrons in rev-vdW-DF2, but 2 in r²SCAN+rVV10 and 2 in RPBE. On the face they all began from rev-vdW-DF2's spin, so one that favours another may bind it too weakly, by up to several tenths of an eV. Near or below the simulated amounts of Ni* and Cl*, DFT's layers rebuild the face or react, so their saturation is unsure, and a real face may go on reacting.", "RPBE": 923.0}, {"member": "NiCp(NO)", "note": "Perhaps lower in rev-vdW-DF2, r²SCAN+rVV10 and optB88-vdW. Any metal from the precursor by itself grows at this compound face's rates, though it would soon cover the face, so such growth may be false. The precursor's carbon has no sink in the model's main runs, so any that stays shuts the face, and limits the growth by assumption. A lack of deposition by the precursor alone, or a window's upper end, is therefore no sign that it's stable. In the other limit, if its carbon can also become graphite with no barrier, which may be too easy, the precursor alone still stops up to 650 °C in rev-vdW-DF2. Other residues, or fragments that don't reach bare C, can still shut the face, so that is no sign of stability either. Near or below the simulated amounts of N* and O*, DFT's layers rebuild the face or react, so their saturation is unsure, and a real face may go on reacting.", "rev-vdW-DF2": 323.0, "r²SCAN+rVV10": 323.0, "optB88-vdW": 323.0}, {"member": "NiCp2", "note": "None up to 923 K in RPBE. Perhaps lower in rev-vdW-DF2 and optB88-vdW. Any metal from the precursor by itself grows at this compound face's rates, though it would soon cover the face, so such growth may be false. The precursor's carbon has no sink in the model's main runs, so any that stays shuts the face, and limits the growth by assumption. A lack of deposition by the precursor alone, or a window's upper end, is therefore no sign that it's stable. In the other limit, if its carbon can also become graphite with no barrier, which may be too easy, the precursor alone first goes on depositing at 625 °C in rev-vdW-DF2. Only bare C atoms and chains become graphite, so any other fragments can jam the face, and delay that by over 100 K.", "rev-vdW-DF2": 323.0, "r²SCAN+rVV10": 348.0, "optB88-vdW": 323.0}]}, {"quantity": "the lowest temperature at which the precursor by itself goes on depositing if its carbon can also become graphite with no barrier, in K", "methods_and_checks": ["Our own mean-field simulations of thermal ALD on one face of the film, every 25 °C from 50 to 650 °C, with rate constants from plane-wave DFT: rev-vdW-DF2's structures and vibrations, and each functional's single points. Doses are 10 Pa of the precursor for 2 s and 100 Pa of each co-reactant for 10 s. optB88-vdW is close kin to rev-vdW-DF2, and RPBE has no dispersion, which can give a molecule a false barrier to landing. The model has only the film's own surface and buries free carbon only where a quantity says so, so it can miss the decomposition that ends a real window. It assumes that by-products never return, so that an uphill cycle can run, that a dose of Si or B limits itself, and that just one layer of a compound film can react in a cycle, and mixes freely. It also assumes that H and a co-reactant's own species don't crowd the precursor's, though in DFT's layers they do. Many windows rest on that, so a note gives rev-vdW-DF2's value with shared crowding where it differs. Each cycle has its own list of steps, whose choice can change a carbon-bearing precursor's growth hundreds of times, and decide whether there is any. A full layer can jam, since a step's products need their whole size in it, which can give a false lack of growth. Growth can be very sensitive to those sizes: making one residue 7% smaller cut one cycle's a hundredfold, and giving fragments that differ only in H their own sizes, in place of one, moved some onsets by over 200 K, in several functionals alike. Growth counts as the film's where it's near its composition, the precursor doesn't go on depositing with its residues, and no one foreign solid stays favoured, with over one atom a nm² of its foreign elements on the face, through all the doses (in unlimited growth, the precursor's) of the last cycle, or of most of the last ones where they swing. One usually is after some dose, so a real film may be impure. Growth doesn't count as self-limited where a longer dose of the precursor, or of a co-reactant with Al or Zn, was found to raise the deposit steeply, to several layers. All four functionals put every checked deposition from a halide, a carbonyl or RuO4 too far uphill, by about half of its enthalpy's mean size, so a lack of growth, or etching, may be false even where they agree. This model missed our pass mark against published processes (70% of each outcome right, and temperatures within 50 K, better than guessing their median and 75% in order). So did an earlier version, whose cases guided its changes. It ran at its own doses, on flat faces, and is fitted to no case, but wasn't built blind to any. Growth counted, self-limited or not, at any temperature that the paper tried, unless one foreign solid stayed favoured. The figures are rev-vdW-DF2's. Its new cases are too few for a pass. Of 6 processes that grew the metal, it grew it in 3, but all of those are just old cases with one more dose. In 6 that grew an oxide or a nitride, it grew no metal, but nothing else either. For 7 precursors, its temperatures of decomposition were a mean 219 K from the published ones (42% of the absolute temperature; +162 K with its sign), or 120 K (23%; +40 K) if their carbon can become graphite, against 85 K for guessing their median. Many of the published ones are only upper bounds, and one is disputed. On the old cases, which are no test of the changes, it grew the metal in 19 of the 24 that did (RPBE in 4, and rev-vdW-DF2 in 2 if every adsorbate crowds every other), and wrongly in 3 of the 11 that didn't. It was off by 78 K (16%; +58 K) in 18 lowest reported temperatures of growth, against 47 K for guessing, and by 267 K (50%; +255 K) in 8 of decomposition, or 126 K (24%; +37 K) with graphite, against 86 K. Temperatures outside 50 to 650 °C count as those ends, and without graphite 9 of the 15 precursors didn't decompose below 650 °C. Most of the processes that grew the metal burn the ligands of Ru, Rh or Ir, and none confirms the model's growth from a chloride, or of a silicide or an aluminide. The model also missed our pass mark on published processes for Co, Cu, Ni, Pt, W and four nitrides, with no silicide or aluminide among them. They were listed beforehand, but the model was then changed after runs on closely related cycles, and a few weren't calculated. In rev-vdW-DF2 it grew the metal in 13 of 15 that did (7 if every adsorbate crowds every other, and 4 in RPBE), though two of those were only a Cu precursor's own decomposition. The count stayed at 13 until more of nitrogen's steps were added, which made it 14, but that came after these results had been seen, so the gain is no test. It grew the metal in just 2 of 12 more that had been set aside as poorer tests. It grew a conducting nitride in 2 of 10 that did, and only from 450 °C. Of 28 that gave an oxide, another nitride or nothing, it wrongly grew the conductor in 11 (4 with that crowding), and nothing in 14. With O₂ or O₃ as the only co-reactant, all 12 processes of Co, Cu, Ni and W really gave oxides, but it gave the metal in 7. It was off by a mean 122 K (23% of the absolute temperature; +89 K with its sign) in 11 lowest reported temperatures of growth, most of all on the nitrides, against 79 K for guessing their median. In 11 temperatures of decomposition, many only bounds and none on Cu or Ni, it was off by 264 K (51%; +264 K), or 135 K (26%; +84 K) with graphite, against 66 K. Those figures count as 650 °C the 2 that didn't grow below that, and the 7 that didn't decompose (1 with graphite)."], "members": [{"member": "Ni(CH2CHCH2)2", "note": "Any metal from the precursor by itself grows at this compound face's rates, though it would soon cover the face, so such growth may be false. The precursor's carbon has no sink in the model's main runs, so any that stays shuts the face, and limits the growth by assumption. A lack of deposition by the precursor alone, or a window's upper end, is therefore no sign that it's stable. In the other limit, if its carbon can also become graphite with no barrier, which may be too easy, the precursor alone first goes on depositing at 250 °C in rev-vdW-DF2. Only bare C atoms and chains become graphite, so any other fragments can jam the face, and delay that by over 100 K. Near or below the simulated amounts of Ni* and CH2CHCH2*, DFT's layers rebuild the face or react, so their saturation is unsure, and a real face may go on reacting.", "rev-vdW-DF2": 523.0, "r²SCAN+rVV10": 523.0, "optB88-vdW": 523.0, "RPBE": 498.0}, {"member": "Ni(CH2CHCH2)Cp", "note": "No temperature can be given in RPBE. Any metal from the precursor by itself grows at this compound face's rates, though it would soon cover the face, so such growth may be false. The precursor's carbon has no sink in the model's main runs, so any that stays shuts the face, and limits the growth by assumption. A lack of deposition by the precursor alone, or a window's upper end, is therefore no sign that it's stable. In the other limit, if its carbon can also become graphite with no barrier, which may be too easy, the precursor alone first goes on depositing at 550 °C in rev-vdW-DF2. Only bare C atoms and chains become graphite, so any other fragments can jam the face, and delay that by over 100 K.", "rev-vdW-DF2": 823.0, "r²SCAN+rVV10": 873.0, "optB88-vdW": 848.0}, {"member": "Ni(CO)4", "note": "No temperature can be given in RPBE. With shared crowding, none. Any metal from the precursor by itself grows at this compound face's rates, though it would soon cover the face, so such growth may be false. That run has only the shared steps, and may crowd the precursor's own O, N or Si differently, so either result may be false. The precursor's carbon has no sink in the model's main runs, so any that stays shuts the face, and limits the growth by assumption. A lack of deposition by the precursor alone, or a window's upper end, is therefore no sign that it's stable. In the other limit, if its carbon can also become graphite with no barrier, which may be too easy, the precursor alone first goes on depositing at 275 °C in rev-vdW-DF2. Only bare C atoms and chains become graphite, so any other fragments can jam the face, and delay that by over 100 K.", "optB88-vdW": 498.0}, {"member": "Ni(EtCp)2", "note": "No temperature can be given in RPBE. With shared crowding, none. Any metal from the precursor by itself grows at this compound face's rates, though it would soon cover the face, so such growth may be false. The precursor's carbon has no sink in the model's main runs, so any that stays shuts the face, and limits the growth by assumption. A lack of deposition by the precursor alone, or a window's upper end, is therefore no sign that it's stable. Only bare C atoms and chains become graphite, so any other fragments can jam the face, and delay that by over 100 K. Near or below the simulated amounts of Ni*, DFT's layers rebuild the face or react, so their saturation is unsure, and a real face may go on reacting.", "rev-vdW-DF2": 423.0, "optB88-vdW": 398.0}, {"member": "Ni(Me-amd)2", "note": "With shared crowding, 748 K. Any metal from the precursor by itself grows at this compound face's rates, though it would soon cover the face, so such growth may be false. As the precursor lands, a ligand already lets go of much of its hold on the metal, so its binding includes that, and its first barriers aren't those of the whole molecule. Whether a search finds such a form is partly chance, and can make similar precursors' binding differ by over 2 eV. The precursor's carbon has no sink in the model's main runs, so any that stays shuts the face, and limits the growth by assumption. A lack of deposition by the precursor alone, or a window's upper end, is therefore no sign that it's stable. In the other limit, if its carbon can also become graphite with no barrier, which may be too easy, the precursor alone first goes on depositing at 325 °C in rev-vdW-DF2. Only bare C atoms and chains become graphite, so any other fragments can jam the face, and delay that by over 100 K. Near or below the simulated amounts of Ni*, DFT's layers rebuild the face or react, so their saturation is unsure, and a real face may go on reacting.", "RPBE": 673.0}, {"member": "Ni(acac)2", "note": "No temperature can be given in rev-vdW-DF2, r²SCAN+rVV10, optB88-vdW and RPBE. The precursor's carbon has no sink in the model's main runs, so any that stays shuts the face, and limits the growth by assumption. A lack of deposition by the precursor alone, or a window's upper end, is therefore no sign that it's stable. In the other limit, if its carbon can also become graphite with no barrier, which may be too easy, the precursor alone still stops up to 650 °C in rev-vdW-DF2. Other residues, or fragments that don't reach bare C, can still shut the face, so that is no sign of stability either. Near or below the simulated amounts of O*, DFT's layers rebuild the face or react, so their saturation is unsure, and a real face may go on reacting."}, {"member": "Ni(dmap)2", "note": "No temperature can be given in rev-vdW-DF2, r²SCAN+rVV10, optB88-vdW and RPBE. Any metal from the precursor by itself grows at this compound face's rates, though it would soon cover the face, so such growth may be false. The precursor's carbon has no sink in the model's main runs, so any that stays shuts the face, and limits the growth by assumption. A lack of deposition by the precursor alone, or a window's upper end, is therefore no sign that it's stable. In the other limit, if its carbon can also become graphite with no barrier, which may be too easy, the precursor alone still stops up to 650 °C in rev-vdW-DF2. Other residues, or fragments that don't reach bare C, can still shut the face, so that is no sign of stability either. Near or below the simulated amounts of O*, DFT's layers rebuild the face or react, so their saturation is unsure, and a real face may go on reacting."}, {"member": "Ni(iPr-amd)2", "note": "No temperature can be given in RPBE. With shared crowding, none. Any metal from the precursor by itself grows at this compound face's rates, though it would soon cover the face, so such growth may be false. As the precursor lands, a ligand already lets go of much of its hold on the metal, so its binding includes that, and its first barriers aren't those of the whole molecule. Whether a search finds such a form is partly chance, and can make similar precursors' binding differ by over 2 eV. The precursor's carbon has no sink in the model's main runs, so any that stays shuts the face, and limits the growth by assumption. A lack of deposition by the precursor alone, or a window's upper end, is therefore no sign that it's stable. Only bare C atoms and chains become graphite, so any other fragments can jam the face, and delay that by over 100 K.", "r²SCAN+rVV10": 673.0}, {"member": "Ni(iPr-dad)2", "note": "No temperature can be given in RPBE. With shared crowding, none. Any metal from the precursor by itself grows at this compound face's rates, though it would soon cover the face, so such growth may be false. The precursor's carbon has no sink in the model's main runs, so any that stays shuts the face, and limits the growth by assumption. A lack of deposition by the precursor alone, or a window's upper end, is therefore no sign that it's stable. In the other limit, if its carbon can also become graphite with no barrier, which may be too easy, the precursor alone first goes on depositing at 400 °C in rev-vdW-DF2. Only bare C atoms and chains become graphite, so any other fragments can jam the face, and delay that by over 100 K.", "rev-vdW-DF2": 673.0, "r²SCAN+rVV10": 698.0}, {"member": "Ni(tmeda)Cl2", "note": "With shared crowding, 898 K. Any metal from the precursor by itself grows at this compound face's rates, though it would soon cover the face, so such growth may be false. The precursor's carbon has no sink in the model's main runs, so any that stays shuts the face, and limits the growth by assumption. A lack of deposition by the precursor alone, or a window's upper end, is therefore no sign that it's stable. In the other limit, if its carbon can also become graphite with no barrier, which may be too easy, the precursor alone first goes on depositing at 575 °C in rev-vdW-DF2. Only bare C atoms and chains become graphite, so any other fragments can jam the face, and delay that by over 100 K. Each functional takes free Ni(tmeda)Cl2 at its own lowest spin, with 0 unpaired electrons in rev-vdW-DF2, but 2 in r²SCAN+rVV10 and 2 in RPBE. On the face they all began from rev-vdW-DF2's spin, so one that favours another may bind it too weakly, by up to several tenths of an eV. Near or below the simulated amounts of Ni* and Cl*, DFT's layers rebuild the face or react, so their saturation is unsure, and a real face may go on reacting.", "rev-vdW-DF2": 848.0, "r²SCAN+rVV10": 848.0, "optB88-vdW": 848.0, "RPBE": 723.0}, {"member": "NiCp(NO)", "note": "No temperature can be given in rev-vdW-DF2, optB88-vdW and RPBE. With shared crowding, 898 K. Any metal from the precursor by itself grows at this compound face's rates, though it would soon cover the face, so such growth may be false. The precursor's carbon has no sink in the model's main runs, so any that stays shuts the face, and limits the growth by assumption. A lack of deposition by the precursor alone, or a window's upper end, is therefore no sign that it's stable. In the other limit, if its carbon can also become graphite with no barrier, which may be too easy, the precursor alone still stops up to 650 °C in rev-vdW-DF2. Other residues, or fragments that don't reach bare C, can still shut the face, so that is no sign of stability either. Near or below the simulated amounts of N* and O*, DFT's layers rebuild the face or react, so their saturation is unsure, and a real face may go on reacting.", "r²SCAN+rVV10": 923.0}, {"member": "NiCp2", "note": "No temperature can be given in r²SCAN+rVV10 and RPBE. With shared crowding, none. Any metal from the precursor by itself grows at this compound face's rates, though it would soon cover the face, so such growth may be false. The precursor's carbon has no sink in the model's main runs, so any that stays shuts the face, and limits the growth by assumption. A lack of deposition by the precursor alone, or a window's upper end, is therefore no sign that it's stable. In the other limit, if its carbon can also become graphite with no barrier, which may be too easy, the precursor alone first goes on depositing at 625 °C in rev-vdW-DF2. Only bare C atoms and chains become graphite, so any other fragments can jam the face, and delay that by over 100 K.", "rev-vdW-DF2": 898.0, "optB88-vdW": 898.0}]}, {"quantity": "the width of the film's window of self-limited growth up to 400 °C, in K (25 for each temperature in it)", "methods_and_checks": ["Our own mean-field simulations of thermal ALD on one face of the film, every 25 °C from 50 to 650 °C, with rate constants from plane-wave DFT: rev-vdW-DF2's structures and vibrations, and each functional's single points. Doses are 10 Pa of the precursor for 2 s and 100 Pa of each co-reactant for 10 s. optB88-vdW is close kin to rev-vdW-DF2, and RPBE has no dispersion, which can give a molecule a false barrier to landing. The model has only the film's own surface and buries free carbon only where a quantity says so, so it can miss the decomposition that ends a real window. It assumes that by-products never return, so that an uphill cycle can run, that a dose of Si or B limits itself, and that just one layer of a compound film can react in a cycle, and mixes freely. It also assumes that H and a co-reactant's own species don't crowd the precursor's, though in DFT's layers they do. Many windows rest on that, so a note gives rev-vdW-DF2's value with shared crowding where it differs. Each cycle has its own list of steps, whose choice can change a carbon-bearing precursor's growth hundreds of times, and decide whether there is any. A full layer can jam, since a step's products need their whole size in it, which can give a false lack of growth. Growth can be very sensitive to those sizes: making one residue 7% smaller cut one cycle's a hundredfold, and giving fragments that differ only in H their own sizes, in place of one, moved some onsets by over 200 K, in several functionals alike. Growth counts as the film's where it's near its composition, the precursor doesn't go on depositing with its residues, and no one foreign solid stays favoured, with over one atom a nm² of its foreign elements on the face, through all the doses (in unlimited growth, the precursor's) of the last cycle, or of most of the last ones where they swing. One usually is after some dose, so a real film may be impure. Growth doesn't count as self-limited where a longer dose of the precursor, or of a co-reactant with Al or Zn, was found to raise the deposit steeply, to several layers. All four functionals put every checked deposition from a halide, a carbonyl or RuO4 too far uphill, by about half of its enthalpy's mean size, so a lack of growth, or etching, may be false even where they agree. This model missed our pass mark against published processes (70% of each outcome right, and temperatures within 50 K, better than guessing their median and 75% in order). So did an earlier version, whose cases guided its changes. It ran at its own doses, on flat faces, and is fitted to no case, but wasn't built blind to any. Growth counted, self-limited or not, at any temperature that the paper tried, unless one foreign solid stayed favoured. The figures are rev-vdW-DF2's. Its new cases are too few for a pass. Of 6 processes that grew the metal, it grew it in 3, but all of those are just old cases with one more dose. In 6 that grew an oxide or a nitride, it grew no metal, but nothing else either. For 7 precursors, its temperatures of decomposition were a mean 219 K from the published ones (42% of the absolute temperature; +162 K with its sign), or 120 K (23%; +40 K) if their carbon can become graphite, against 85 K for guessing their median. Many of the published ones are only upper bounds, and one is disputed. On the old cases, which are no test of the changes, it grew the metal in 19 of the 24 that did (RPBE in 4, and rev-vdW-DF2 in 2 if every adsorbate crowds every other), and wrongly in 3 of the 11 that didn't. It was off by 78 K (16%; +58 K) in 18 lowest reported temperatures of growth, against 47 K for guessing, and by 267 K (50%; +255 K) in 8 of decomposition, or 126 K (24%; +37 K) with graphite, against 86 K. Temperatures outside 50 to 650 °C count as those ends, and without graphite 9 of the 15 precursors didn't decompose below 650 °C. Most of the processes that grew the metal burn the ligands of Ru, Rh or Ir, and none confirms the model's growth from a chloride, or of a silicide or an aluminide. The model also missed our pass mark on published processes for Co, Cu, Ni, Pt, W and four nitrides, with no silicide or aluminide among them. They were listed beforehand, but the model was then changed after runs on closely related cycles, and a few weren't calculated. In rev-vdW-DF2 it grew the metal in 13 of 15 that did (7 if every adsorbate crowds every other, and 4 in RPBE), though two of those were only a Cu precursor's own decomposition. The count stayed at 13 until more of nitrogen's steps were added, which made it 14, but that came after these results had been seen, so the gain is no test. It grew the metal in just 2 of 12 more that had been set aside as poorer tests. It grew a conducting nitride in 2 of 10 that did, and only from 450 °C. Of 28 that gave an oxide, another nitride or nothing, it wrongly grew the conductor in 11 (4 with that crowding), and nothing in 14. With O₂ or O₃ as the only co-reactant, all 12 processes of Co, Cu, Ni and W really gave oxides, but it gave the metal in 7. It was off by a mean 122 K (23% of the absolute temperature; +89 K with its sign) in 11 lowest reported temperatures of growth, most of all on the nitrides, against 79 K for guessing their median. In 11 temperatures of decomposition, many only bounds and none on Cu or Ni, it was off by 264 K (51%; +264 K), or 135 K (26%; +84 K) with graphite, against 66 K. Those figures count as 650 °C the 2 that didn't grow below that, and the 7 that didn't decompose (1 with graphite)."], "members": [{"member": "Ni(CH2CHCH2)2", "note": "With shared crowding, 100 K. The model keeps such atoms on top, for another dose to remove, so a real film may be less pure, or that solid. Any metal from the precursor by itself grows at this compound face's rates, though it would soon cover the face, so such growth may be false. The precursor's carbon has no sink in the model's main runs, so any that stays shuts the face, and limits the growth by assumption. A lack of deposition by the precursor alone, or a window's upper end, is therefore no sign that it's stable. In the other limit, if its carbon can also become graphite with no barrier, which may be too easy, the precursor alone first goes on depositing at 250 °C in rev-vdW-DF2. Only bare C atoms and chains become graphite, so any other fragments can jam the face, and delay that by over 100 K. A functional was run so long at one temperature at most, so growth may start late at others too. Such swings need the model's uniform layer, and may not be real. In rev-vdW-DF2 at 100 to 350 °C a dose converts or removes nearly all of the main solid in the one layer within reach, so with a deeper reach it might go on. Near or below the simulated amounts of Ni* and CH2CHCH2*, DFT's layers rebuild the face or react, so their saturation is unsure, and a real face may go on reacting.", "rev-vdW-DF2": 50.0, "optB88-vdW": 0.0, "RPBE": 0.0}, {"member": "Ni(CH2CHCH2)Cp", "note": "With shared crowding, 25 K. At 275 °C rev-vdW-DF2 favours solid C after Ni(CH2CHCH2)Cp, by 1.10 eV an atom. The model keeps such atoms on top, for another dose to remove, so a real film may be less pure, or that solid. Any metal from the precursor by itself grows at this compound face's rates, though it would soon cover the face, so such growth may be false. The precursor's carbon has no sink in the model's main runs, so any that stays shuts the face, and limits the growth by assumption. A lack of deposition by the precursor alone, or a window's upper end, is therefore no sign that it's stable. In the other limit, if its carbon can also become graphite with no barrier, which may be too easy, the precursor alone first goes on depositing at 550 °C in rev-vdW-DF2. Only bare C atoms and chains become graphite, so any other fragments can jam the face, and delay that by over 100 K.", "rev-vdW-DF2": 275.0, "optB88-vdW": 225.0, "RPBE": 0.0}, {"member": "Ni(CO)4", "note": "With shared crowding, 0 K. Any metal from the precursor by itself grows at this compound face's rates, though it would soon cover the face, so such growth may be false. That run has only the shared steps, and may crowd the precursor's own O, N or Si differently, so either result may be false. The precursor's carbon has no sink in the model's main runs, so any that stays shuts the face, and limits the growth by assumption. A lack of deposition by the precursor alone, or a window's upper end, is therefore no sign that it's stable. In the other limit, if its carbon can also become graphite with no barrier, which may be too easy, the precursor alone first goes on depositing at 275 °C in rev-vdW-DF2. Only bare C atoms and chains become graphite, so any other fragments can jam the face, and delay that by over 100 K.", "rev-vdW-DF2": 25.0, "optB88-vdW": 50.0, "RPBE": 0.0}, {"member": "Ni(EtCp)2", "note": "With shared crowding, 25 K. Any metal from the precursor by itself grows at this compound face's rates, though it would soon cover the face, so such growth may be false. The precursor's carbon has no sink in the model's main runs, so any that stays shuts the face, and limits the growth by assumption. A lack of deposition by the precursor alone, or a window's upper end, is therefore no sign that it's stable. Only bare C atoms and chains become graphite, so any other fragments can jam the face, and delay that by over 100 K. Growth counts as self-limited at 500 to 550 °C in r²SCAN+rVV10, though it's unlimited at a lower temperature. Only thresholds tell the two apart, so it may still rise in step with the dose. Near or below the simulated amounts of Ni*, DFT's layers rebuild the face or react, so their saturation is unsure, and a real face may go on reacting.", "rev-vdW-DF2": 100.0, "optB88-vdW": 25.0, "RPBE": 0.0}, {"member": "Ni(Me-amd)2", "note": "Any metal from the precursor by itself grows at this compound face's rates, though it would soon cover the face, so such growth may be false. As the precursor lands, a ligand already lets go of much of its hold on the metal, so its binding includes that, and its first barriers aren't those of the whole molecule. Whether a search finds such a form is partly chance, and can make similar precursors' binding differ by over 2 eV. The precursor's carbon has no sink in the model's main runs, so any that stays shuts the face, and limits the growth by assumption. A lack of deposition by the precursor alone, or a window's upper end, is therefore no sign that it's stable. In the other limit, if its carbon can also become graphite with no barrier, which may be too easy, the precursor alone first goes on depositing at 325 °C in rev-vdW-DF2. Only bare C atoms and chains become graphite, so any other fragments can jam the face, and delay that by over 100 K. In rev-vdW-DF2 at 275 to 400 °C a dose converts or removes nearly all of the main solid in the one layer within reach, so with a deeper reach it might go on. Near or below the simulated amounts of Ni*, DFT's layers rebuild the face or react, so their saturation is unsure, and a real face may go on reacting.", "rev-vdW-DF2": 25.0, "optB88-vdW": 0.0, "RPBE": 0.0}, {"member": "Ni(PF3)4", "rev-vdW-DF2": 0.0, "optB88-vdW": 0.0, "RPBE": 0.0}, {"member": "Ni(acac)2", "note": "The precursor's carbon has no sink in the model's main runs, so any that stays shuts the face, and limits the growth by assumption. A lack of deposition by the precursor alone, or a window's upper end, is therefore no sign that it's stable. In the other limit, if its carbon can also become graphite with no barrier, which may be too easy, the precursor alone still stops up to 650 °C in rev-vdW-DF2. Other residues, or fragments that don't reach bare C, can still shut the face, so that is no sign of stability either. Near or below the simulated amounts of O*, DFT's layers rebuild the face or react, so their saturation is unsure, and a real face may go on reacting.", "rev-vdW-DF2": 0.0, "optB88-vdW": 0.0, "RPBE": 0.0}, {"member": "Ni(dmap)2", "note": "Any metal from the precursor by itself grows at this compound face's rates, though it would soon cover the face, so such growth may be false. The precursor's carbon has no sink in the model's main runs, so any that stays shuts the face, and limits the growth by assumption. A lack of deposition by the precursor alone, or a window's upper end, is therefore no sign that it's stable. In the other limit, if its carbon can also become graphite with no barrier, which may be too easy, the precursor alone still stops up to 650 °C in rev-vdW-DF2. Other residues, or fragments that don't reach bare C, can still shut the face, so that is no sign of stability either. Near or below the simulated amounts of O*, DFT's layers rebuild the face or react, so their saturation is unsure, and a real face may go on reacting.", "rev-vdW-DF2": 0.0, "optB88-vdW": 0.0, "RPBE": 0.0}, {"member": "Ni(iPr-amd)2", "note": "Any metal from the precursor by itself grows at this compound face's rates, though it would soon cover the face, so such growth may be false. As the precursor lands, a ligand already lets go of much of its hold on the metal, so its binding includes that, and its first barriers aren't those of the whole molecule. Whether a search finds such a form is partly chance, and can make similar precursors' binding differ by over 2 eV. The precursor's carbon has no sink in the model's main runs, so any that stays shuts the face, and limits the growth by assumption. A lack of deposition by the precursor alone, or a window's upper end, is therefore no sign that it's stable. Only bare C atoms and chains become graphite, so any other fragments can jam the face, and delay that by over 100 K.", "rev-vdW-DF2": 0.0, "optB88-vdW": 0.0, "RPBE": 0.0}, {"member": "Ni(iPr-dad)2", "note": "Any metal from the precursor by itself grows at this compound face's rates, though it would soon cover the face, so such growth may be false. The precursor's carbon has no sink in the model's main runs, so any that stays shuts the face, and limits the growth by assumption. A lack of deposition by the precursor alone, or a window's upper end, is therefore no sign that it's stable. In the other limit, if its carbon can also become graphite with no barrier, which may be too easy, the precursor alone first goes on depositing at 400 °C in rev-vdW-DF2. Only bare C atoms and chains become graphite, so any other fragments can jam the face, and delay that by over 100 K.", "rev-vdW-DF2": 0.0, "optB88-vdW": 0.0, "RPBE": 0.0}, {"member": "Ni(tmeda)Cl2", "note": "With shared crowding, 50 K. Any metal from the precursor by itself grows at this compound face's rates, though it would soon cover the face, so such growth may be false. The precursor's carbon has no sink in the model's main runs, so any that stays shuts the face, and limits the growth by assumption. A lack of deposition by the precursor alone, or a window's upper end, is therefore no sign that it's stable. In the other limit, if its carbon can also become graphite with no barrier, which may be too easy, the precursor alone first goes on depositing at 575 °C in rev-vdW-DF2. Only bare C atoms and chains become graphite, so any other fragments can jam the face, and delay that by over 100 K. Each functional takes free Ni(tmeda)Cl2 at its own lowest spin, with 0 unpaired electrons in rev-vdW-DF2, but 2 in r²SCAN+rVV10 and 2 in RPBE. On the face they all began from rev-vdW-DF2's spin, so one that favours another may bind it too weakly, by up to several tenths of an eV. Near or below the simulated amounts of Ni* and Cl*, DFT's layers rebuild the face or react, so their saturation is unsure, and a real face may go on reacting.", "rev-vdW-DF2": 225.0, "optB88-vdW": 225.0, "RPBE": 0.0}, {"member": "NiCl2", "note": "With shared crowding, 0 K. For this halide the functionals may err downhill. rev-vdW-DF2's enthalpy of NiCl2(g) → Ni(s) + Cl2(g) at 25 °C is 0.29 eV, 63% under CCSD(T)'s 0.78 (which uses the metal's measured sublimation), and optB88-vdW's is near it. So their growth, above all by the precursor alone, may be false or begin too cold. Any metal from the precursor by itself grows at this compound face's rates, though it would soon cover the face, so such growth may be false. In rev-vdW-DF2 NiCl2's dose is over 10,000 times its vapour pressure at 50 to 275 °C, so it would probably just condense there. The model doesn't let it, so any growth there may be false. Near or below the simulated amounts of Ni* and Cl*, DFT's layers rebuild the face or react, so their saturation is unsure, and a real face may go on reacting.", "RPBE": 0.0}, {"member": "NiCp(NO)", "note": "Any metal from the precursor by itself grows at this compound face's rates, though it would soon cover the face, so such growth may be false. The precursor's carbon has no sink in the model's main runs, so any that stays shuts the face, and limits the growth by assumption. A lack of deposition by the precursor alone, or a window's upper end, is therefore no sign that it's stable. In the other limit, if its carbon can also become graphite with no barrier, which may be too easy, the precursor alone still stops up to 650 °C in rev-vdW-DF2. Other residues, or fragments that don't reach bare C, can still shut the face, so that is no sign of stability either. At 300 °C in r²SCAN+rVV10 the cycles don't settle, but swing, and their mean is given. Such swings need the model's uniform layer, and may not be real. Near or below the simulated amounts of N* and O*, DFT's layers rebuild the face or react, so their saturation is unsure, and a real face may go on reacting.", "rev-vdW-DF2": 0.0, "optB88-vdW": 0.0, "RPBE": 0.0}, {"member": "NiCp2", "note": "With shared crowding, 0 K. At 275 °C rev-vdW-DF2 favours solid SiC after NiCp2, by 0.45 eV an atom. The model keeps such atoms on top, for another dose to remove, so a real film may be less pure, or that solid. Any metal from the precursor by itself grows at this compound face's rates, though it would soon cover the face, so such growth may be false. The precursor's carbon has no sink in the model's main runs, so any that stays shuts the face, and limits the growth by assumption. A lack of deposition by the precursor alone, or a window's upper end, is therefore no sign that it's stable. In the other limit, if its carbon can also become graphite with no barrier, which may be too easy, the precursor alone first goes on depositing at 625 °C in rev-vdW-DF2. Only bare C atoms and chains become graphite, so any other fragments can jam the face, and delay that by over 100 K. ", "rev-vdW-DF2": 250.0, "optB88-vdW": 175.0, "RPBE": 0.0}]}]}